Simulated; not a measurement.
{"reaction": "Sn(CH3)4 + Zn(C2H5)2 → Sn(C2H5)(CH3)3 + Zn(C2H5)(CH3)", "what": "Exchange of ligands in the gas: CH3 on Sn changes places with C2H5 on the Zn of Zn(C2H5)2.", "about": "One reaction of two uncharged molecules in the gas. The first is a precursor for atomic layer or chemical vapour deposition, a fragment of one or the product of its earlier exchanges, and the other a co-reactant, etchant, by-product or radical that it may meet. Such reactions run where doses overlap, and are only analogues of those on a surface. The reaction was listed by rule, so the same pair may react faster in another way, and its molecules may never have been made. Each is taken as a monomer, though some, such as BH3 and many of Al's, dimerise. Formulas show which atoms are joined, and no multiple bonds.", "method": {"program": "PySCF 2.15.1, in Gaussian basis sets with density fitting. Elements beyond Kr have scalar-relativistic core potentials, and lighter ones no relativity.", "search": "The learned potential OrbMol-v2 searched each molecule's shapes, conformers and spins. It sought the path from random guesses with the bonds half made, and by drawing the free molecules together, and followed each saddle down on both sides. Isomers of one complex are taken to interconvert freely.", "structures": "The lowest few forms of each molecule and the lowest path's saddles were relaxed in ωB97X-D3(BJ), in def2-TZVP with def2-SVP on C and H. So were that path's intermediates, and the reactants' complex and the deepest one where the potential binds them by over 34 kJ/mol, in one whole spin. That functional also gave the harmonic vibrations (by finite differences), the dipoles, the Mayer bond orders and the Hirshfeld charges, whose free atoms are spherical, spin-restricted Hartree–Fock ones.", "energies": "Single points on those structures in def2-TZVPD, with no counterpoise correction. ωB97M-V is the main method, and each molecule has the spin that is lowest in it. Open shells are unrestricted, and so is a singlet saddle, pair's complex or molecule with a partly filled d shell, where ωB97X-D3(BJ) finds that lower. Those states were tested for stability only in that functional, from which the others start. The d⁰ molecules of Cr, Ru and Os were tested too, unless a doubt says otherwise, but are taken as open shells only where all four functionals prefer that by 8 kJ/mol or more, since exact exchange favours it. Other singlet molecules are restricted and untested. r²SCAN has no exact exchange, and usually puts barriers too low. Spin–orbit coupling is left out, but for the levels of free O, OH and halogen atoms, which are from separate first-order PBE0 runs in our DFT code.", "CCSD(T)": "On restricted Hartree–Fock orbitals with a frozen core, in def2-TZVPP, plus MP2's change on going to def2-QZVPP. It isn't extrapolated to a complete basis. Transition metals' outer s and p shells, and the d shells of Ga to Br and In to I, are correlated in these valence bases with no counterpoise correction, which overbinds their saddles and complexes (by up to 26 kJ/mol, or 39%, in a few tests in MP2).", "thermal_terms": "Ideal gases at 1 bar, of rigid rotors with unscaled harmonic vibrations, each in one conformer. The entropy of modes under about 100 cm⁻¹ is damped by Grimme's formula. All the methods share these terms.", "rates": "Transition-state theory from the free reactants over each saddle, with Eckart's tunnelling. That is in series with their meeting, as hard spheres 5 Å across, and with the products' parting, by detailed balance with such a meeting (or for a single product, with its falling apart at kT/h). They're forward rates, in the limit of high pressure, with any complex in a steady state. An error of 10 kJ/mol changes one eightfold at 300 °C. The shared entropies' error can be tenfold too, and isn't in the spread."}, "known_errors": ["Against measurements on small molecules, ωB97M-V missed three of our five marks. Its reaction enthalpies are off by 7 kJ/mol on average (8%) in 27 cases with no transition metal, which passed, and by 20 (24%) in 14 with one, which missed. Its 16 rates of abstraction are off threefold on average, which passed. Its 12 other rates are off twentyfold, and their changes between like cases by 106%, which missed. The worst are its only two of transition metals: Ti(NMe2)4 with NH3 is ten million times too slow, for no known reason, and Fe(CO)4 with H2, which changes spin, 20,000 times too fast. Its 20 activation energies are off by 7 kJ/mol (42%), which missed. In that order CCSD(T), which lacks that Ti case, is off by 6%, 16%, elevenfold, eightfold and 21%. Four more cases have no calculated rate. Nearly all the rates are of silanes and germanes, and none is of Mo, W, Ru, Rh or Ir, nor of an exchange between centres, a silylation, an addition to an oxo or a transfer of O.", "In 47 random cases with a rate, most of them small, a separate search from other random starts gave one over ten times higher in 1 (2%), by 300,000 times, and over ten times lower in 2.", "DFT refines only the potential's lowest saddle for a stage, unless that fails. "], "molecules": {"Sn(CH3)4": {"spin": "singlet", "reacting_bonds": ["Sn–C 2.14 Å, order 1.02"], "charges_e": ["Sn +0.52"], "dipole_D": 0.0, "symmetry_number": 12}, "Zn(C2H5)2": {"spin": "singlet", "reacting_bonds": ["Zn–C 1.96 Å, order 0.97"], "charges_e": ["Zn +0.48"], "dipole_D": 0.13, "symmetry_number": 2}, "Sn(C2H5)(CH3)3": {"spin": "singlet", "reacting_bonds": ["Sn–C 2.14 Å, order 0.97"], "charges_e": ["Sn +0.51"], "dipole_D": 0.09, "symmetry_number": 1}, "Zn(C2H5)(CH3)": {"spin": "singlet", "reacting_bonds": ["Zn–C 1.94 Å, order 1.01"], "charges_e": ["Zn +0.48"], "dipole_D": 0.09, "symmetry_number": 1}}, "reaction_enthalpy_at_298_K_kJ_mol": {"ωB97M-V": -8.9, "PW6B95-D3(BJ)": -7.8, "PBE0-D3(BJ)": -8.1, "r²SCAN-D4": -7.5, "CCSD(T)": -8.0, "range": "1.4 kJ/mol, 17% of their mean size", "signs": "agree"}, "of_which_zero_point_kJ_mol": -0.7, "reaction_entropy_at_298_K_J_mol_K": 21.0, "ωB97M-V_reaction_free_energy_at_1_bar_kJ_mol": {"100 °C": -16.5, "200 °C": -18.3, "300 °C": -20.1, "400 °C": -21.8}, "paths": [{"whole_spin": "singlet", "tries": 176, "path": "The lowest found. A lower one may exist.", "stages": [{"saddle_between": "the reactants' complex and the products' complex, by descents on the potential, whose saddle is like this one", "imaginary_mode_cm-1": "167i", "enthalpy_over_the_free_reactants_at_298_K_kJ_mol": {"ωB97M-V": 127.8, "PW6B95-D3(BJ)": 123.8, "PBE0-D3(BJ)": 123.7, "r²SCAN-D4": 111.3, "range": "16.5 kJ/mol, 14% of their mean size", "signs": "agree"}, "of_which_zero_point_kJ_mol": 3.3, "entropy_at_298_K_J_mol_K": -189.9, "parting": ["Sn–C 2.58 Å, order 0.35", "Zn–C 2.13 Å, order 0.57"], "forming": ["Sn–C 2.58 Å, order 0.37", "Zn–C 2.10 Å, order 0.70"], "other_bonds_between_the_two": ["Sn–Zn 2.65 Å, order 0.22"], "charge_on_the_first_reactants_atoms_e": 0.0, "structure_Å": "Sn 0.00 0.00 0.00; C -0.52 1.43 -1.52; H -0.63 0.93 -2.50; H 0.30 2.16 -1.60; H -1.46 1.96 -1.29; C -2.47 -0.65 -0.39; H -3.24 -1.35 -0.01; H -2.76 -0.35 -1.40; H -2.54 0.23 0.27; C -0.17 0.94 1.90; H 0.80 0.93 2.42; H -0.50 1.98 1.78; H -0.90 0.41 2.52; C 1.97 -0.54 -0.67; H 1.89 -1.31 -1.46; H 2.47 0.34 -1.09; H 2.57 -0.96 0.15; Zn -1.20 -2.33 -0.44; C 0.14 -2.27 1.22; H 0.77 -3.11 0.88; H 0.82 -1.61 1.76; C -0.95 -2.75 2.19; H -1.58 -1.91 2.55; H -1.64 -3.49 1.73; H -0.53 -3.25 3.09; C -1.40 -4.01 -1.44; H -1.30 -3.81 -2.52; H -2.44 -4.38 -1.32; C -0.41 -5.11 -1.02; H -0.56 -6.05 -1.57; H 0.63 -4.79 -1.18; H -0.50 -5.35 0.06"}]}], "rates": {"°C": [100, 200, 300, 400], "log10_rate_constant_cm3_per_molecule_and_s": {"ωB97M-V": [-34.2, -30.2, -27.6, -25.7], "PW6B95-D3(BJ)": [-33.7, -29.8, -27.2, -25.4], "PBE0-D3(BJ)": [-33.6, -29.8, -27.2, -25.4], "r²SCAN-D4": [-31.9, -28.4, -26.1, -24.4], "range": [2.3, 1.8, 1.5, 1.3]}, "ωB97M-V_log10_chance_per_collision": [-24.6, -20.7, -18.1, -16.3], "ωB97M-V_limited_at_300_°C_by": "a saddle", "ωB97M-V_tunnelling_factor_at_the_highest_saddle": [1.0, 1.0, 1.0, 1.0]}, "run_times": ["search over shapes, conformers and spins, with the learned potential OrbMol-v2, 4 runs (12 to 20 atoms): 16 to 50 s each on 4 vCPUs (AMD EPYC, Intel Xeon).", "ωB97X-D3(BJ) relaxations and vibrations, and single points in four functionals, in PySCF, 3 runs (15 to 20 atoms): 303 to 670 s each on 8 vCPUs (AMD EPYC, Intel Xeon).", "ωB97X-D3(BJ) relaxations and vibrations, and single points in four functionals, in PySCF (12 atoms): 303 s on 4 vCPUs (Intel Xeon).", "search for a reaction's path, with the learned potential OrbMol-v2, 2 runs (32 atoms): 918 to 1,570 s each on 16 vCPUs (AMD EPYC, Intel Xeon).", "ωB97X-D3(BJ) saddle search and vibrations, and single points in four functionals, in PySCF (32 atoms): 2,696 s on 16 vCPUs (AMD EPYC).", "CCSD(T) in a triple-zeta basis, and MP2 in that and a quadruple-zeta one, in PySCF, 2 runs (15 to 17 atoms): 1,463 to 1,568 s each on 16 vCPUs (AMD EPYC).", "CCSD(T) in a triple-zeta basis, and MP2 in that and a quadruple-zeta one, in PySCF (20 atoms): 2,423 s on 32 vCPUs (AMD EPYC).", "CCSD(T) in a triple-zeta basis, and MP2 in that and a quadruple-zeta one, in PySCF (12 atoms): 575 s on 8 vCPUs (AMD EPYC)."]}